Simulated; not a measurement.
{"formula": "Tl2U2O7", "space_group": "Imma", "property": "orbital make-up of the electronic states", "method": {"name": "r²SCAN, with Löwdin's projections of the states", "program": "our DFT code", "known_error": "In our tests on 61 crystals, our DFT code and VASP agreed within 0.05 eV on a centre and 1 point on a share nine times in ten, but another choice of orbitals often changes a share by 10 to 60% of itself, and typically moves a centre by 0.1 eV, or by 0.3 for an early metal's d and 0.7 for a metal's p."}, "notes": ["Our DFT code projects the states on free atoms' orbitals, made orthogonal by Löwdin's method, and our own script averages over energy, so counts and shares are approximate.", "A shell's centre is the mean energy of the middle 80% of its filled states, over all its element's atoms, and its marks are the means around their 10% and 90% points. Its count includes its share of the bonds, so a formally empty shell has one too.", "What a shell has below the lowest energy that is counted, as in the 2s bands of N, O and F, is left out, so its count can be short.", "Energies are from the valence-band top, and states are counted down to −12 eV, or −17 for Tl 6s. A shell may have gaps between its marks, so its centre is a mean and needn't be a level. Weight in a distant band can pull a mark far out, and the centre too.", "In reality the 5f states of U are much changed by spin–orbit coupling and by correlation, which are left out, so their figures are only a rough guide.", "The shares of the highest filled and the lowest empty state are means over any states that are degenerate with them. Those within 0.3 eV can differ, since a flatter band nearby can outweigh that state.", "The rest of the states lies in shells that aren't named, such as most elements' outer s, or in no orbital, as between the atoms. Most metals' empty p shells aren't projected on, so their neighbours' counts and shares take in part of that weight.", "The d shell of U is wide enough to take in part of the neighbours' states, so its weight in the filled states can be too high.", "These states are calculated without spin–orbit coupling, which would split Tl 6p.", "The remaining notes are on the crystal's structure and ground state.", "Where empty 5f levels set the gap, that in r²SCAN can be far narrower than a hybrid functional's, and we haven't tested it against measurement.", "With spin–orbit coupling a gap in r²SCAN is usually too narrow, so it needn't be nearer the real one than the gap without."], "structure": {"cell": {"a": 8.161, "b": 11.226, "c": 8.456}, "sites": [["Tl", "4a", 0, 0, 0], ["Tl", "4c", 0.25, 0.25, 0.25], ["U", "4b", 0, 0, 0.5], ["U", "4d", 0.25, 0.25, 0.75], ["O", "4e", 0, 0.25, 0.8268], ["O", "8h", 0, 0.0815, 0.3071], ["O", "16j", 0.1967, 0.1211, 0.5843]], "relaxed_in": "r²SCAN", "starting_structure": "a guess, made by putting other elements into another crystal's structure, and relaxing or resizing it with learned potentials"}, "values": {"filled_shells": {"Tl 6s": {"electrons_per_atom": 1.8, "centre_eV": -2.59, "lower_mark_eV": -4.8, "upper_mark_eV": -0.4}, "Tl 6p": {"electrons_per_atom": 0.5, "centre_eV": -2.94, "lower_mark_eV": -4.6, "upper_mark_eV": -1.2}, "U 6d": {"electrons_per_atom": 1.7, "centre_eV": -3.44, "lower_mark_eV": -4.6, "upper_mark_eV": -1.9}, "U 5f": {"electrons_per_atom": 2.5, "centre_eV": -1.96, "lower_mark_eV": -3.2, "upper_mark_eV": -0.6}, "O 2p": {"electrons_per_atom": 4.5, "centre_eV": -2.27, "lower_mark_eV": -4.1, "upper_mark_eV": -0.7}}, "shares_within_0.3_eV_of_the_valence_band_top_percent": {"O 2p": 59, "Tl 6s": 17, "U 5f": 16, "U 6d": 1, "Tl 6p": 1, "the rest": 6}, "shares_within_0.3_eV_of_the_conduction_band_bottom_percent": {"U 5f": 99}, "shares_of_the_highest_filled_state_percent": {"O 2p": 60, "U 5f": 19, "Tl 6s": 14, "the rest": 7}, "shares_of_the_lowest_empty_state_percent": {"U 5f": 98, "Tl 6p": 1}}, "ground_state": {"method": "r²SCAN", "program": "our DFT code", "energy_above_hull_meV_per_atom": 0, "magnetic_order": "none"}, "run_times": {"this_property": ["Our DFT code, r²SCAN single point with density of states (22 atoms, 5×5×5 k-mesh, 10×10×10 k-mesh for the density of states): 35 s on 16 vCPUs (AMD EPYC)."]}}